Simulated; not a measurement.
{"formula": "Ag3RhF6", "space_group": "P2_1/c", "property": "effective masses", "method": {"name": "r²SCAN without spin–orbit coupling or phonons, as the bare bands' conductivity masses, averaged over each edge's carriers at 300 K", "program": "The DFT code and BoltzTraP2 26.3.1"}, "notes": ["A carrier's mass is the harmonic mean over directions.", "The distance to the next band is the least at one k-point, among the states within 0.1 eV of the edge.", "A density-of-states mass gives the effective density of states at 300 K, and can lie under the conductivity mass where a band isn't parabolic.", "The remaining notes are on the crystal's structure and ground state.", "r²SCAN puts Cu's and Ag's filled d levels too high, so such a compound's gap is typically 1 to 2 eV too narrow, and can close."], "caution": "Some of these results are doubtful; see the notes after them.", "values": {"electron_mass_mₑ": 0.53, "electron_masses_by_direction_mₑ": {"along b": 0.5, "at 4° from the normal to the bc plane": 0.52, "at 4° from c": 0.58}, "electron_density_of_states_mass_mₑ": 0.52, "effective_density_of_conduction_states_at_300_K_per_cm3": 9.5e+18, "conduction_bottom_at": "Γ", "distance_to_the_next_conduction_band_eV": 0.64, "hole_mass_mₑ": 6.6, "hole_masses_by_direction_mₑ": {"at 6° from the normal to the ab plane": 4.4, "along b": 8.6, "at 6° from a": 8.9}, "hole_density_of_states_mass_mₑ": 5.8, "effective_density_of_valence_states_at_300_K_per_cm3": 3.5e+20, "valence_top_at": "Γ", "distance_to_the_next_valence_band_eV": 0.0}, "structure": {"cell": {"a": 5.704, "b": 6.183, "c": 9.381, "beta": 121.79}, "sites": [["Ag", "2a", 0, 0, 0], ["Ag", "4e", 0.2074, 0.0722, 0.7479], ["Rh", "2d", 0.5, 0, 0.5], ["F", "4e", 0.1669, 0.1651, 0.4521], ["F", "4e", 0.2652, 0.7359, 0.4212], ["F", "4e", 0.4072, 0.0644, 0.2683]], "relaxed_in": "r²SCAN", "starting_structure": "a guess, made by putting other elements into another crystal's structure, and relaxing or resizing it with learned potentials"}, "ground_state": {"method": "r²SCAN", "program": "dft", "energy_above_hull_meV_per_atom": 0, "magnetic_order": "none"}, "notes_on_the_results": {"notes": ["The gap of these bands, 1.37 eV, is well under HSE06's with spin–orbit coupling, 2.98, but HSE06 can overstate the gaps of such compounds, so either may be the nearer."], "on_the_method": {"known_error": "We have no test on bands as narrow as its holes', whose masses depend strongly on the functional, and whose real carriers often hop as small polarons."}}, "run_times": {"this_property": ["r²SCAN single point with band energies, 5 runs (20 atoms, 36 k-points): from 10 s (bands at 63 k-points) to 26 s (bands at 320 k-points) on 16 vCPUs (AMD EPYC), summing to 94 s.", "BoltzTraP2, band interpolation and Boltzmann transport (20 atoms, 7 bands, 480 irreducible k-points): 9 s on 4 vCPUs (AMD EPYC).", "Together these used 26 vCPU-minutes."]}}